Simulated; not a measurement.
{"material": "Pnma NiGe(011) on P6₃mc CdS(10-10)", "family": "metals on semiconductors and insulators", "design": {"substrate": "CdS", "film": "NiGe", "fit": 1}, "method": "One abrupt interface between two stoichiometric slabs in vacuum, at 0 K, with the film strained to the substrate. Indices are on the axes of each space group's standard setting. Each crystal was relaxed beforehand in r²SCAN+rVV10 in VASP. The learned potential PET-MAD ranked its faces and endings, and with D3 chose the arrangement, and but for magnetic metals and some other magnets set the film's thinning and inner displacements and each slab's far face, which DFT holds as they are. r²SCAN+rVV10 in our DFT code (PAW, 480 eV, dipole correction) relaxed up to 6 Å on each side of the interface, and the same atoms of each slab alone, for up to three pairs of endings. The values are those of the pair with the highest work of separation less the cost of its two cuts, which is the potential's less what the bare slabs gain in DFT. Band edges are those of the unstrained bulk crystals in HSE06, plus any spin–orbit shift from r²SCAN in VASP, lined up by the atoms' potentials in each slab's middle, and followed to the interface along any field there.", "check_against_measurements": {"summary": "The barriers were compared with published measurements on 249 pairs, whatever face was measured and with a pair's two barriers related by its measured gap, and were 0.45 eV off for electrons and 0.53 for holes (root mean square), with the largest misses on wide gaps. Their differences between two substrates under one metal beat predicting none, though for electrons only narrowly without the gaps of over 5 eV, but those between two metals on one substrate didn't: they were 0.44 eV off against 0.38, though 70% of those measured at 0.2 eV or more had the right sign. The works were compared with those of 62 pairs, mostly from liquid drops on ceramics or glass and then raised by 28% (the median by which the solid metals' calculated surface energies exceed their liquids' measured surface tensions), and were 0.76 J/m² too high on average, most of all on nitrides, SiC and diamond, and their differences were worse than predicting none (1.04 against 0.54 J/m²). The dipole is unchecked. Where two metals' barriers were calculated to differ by 0.65 eV or more, the measured difference was typically a third of that, so a ranking of metals is the calculation's, and may not hold in real contacts. The 25 electron barriers that were calculated at 0.6 eV or less, with 1.5 eV or more for holes, were 0.5 eV too low on average. About a fifth of the library was added after this comparison: most of its magnets, ordered alloys and semimetals, every crystal of over 24 atoms, and those with Pr, Nd or a noble gas. Eleven electron barriers with those metals, seven of them Cr's, were then 0.77 eV off, or 0.43 without Cr on BN, which was 2.2 eV too low. Three more were stopped unfinished.", "properties": {"electron barrier": {"bar": "missed, with an error in a change of substrate of 0.63 eV, against a bar of 0.40 and 1.31 for predicting no change", "least_change_taken_as_resolved": "0.65 eV"}, "hole barrier": {"bar": "missed, with an error in a change of substrate of 0.80 eV, against a bar of 0.40 and 1.71 for predicting no change", "least_change_taken_as_resolved": "0.8 eV"}}, "failed": {"a barrier's change between two metals on one substrate": "an error of 0.44 eV, against a bar of 0.40 and 0.38 for predicting no change", "work of separation": "an error in a change of 1.04 J/m², against a bar of 0.45 and 0.54 for predicting no change"}}, "known_limit": "Against measurements of liquid metals on crystals with a gap, this method's works of separation did worse than predicting no change. They are those of ideal, clean faces, and can be many times the measured ones, above all on diamond, SiC and nitrides.", "warnings": ["Nothing tests how far the two crystals would react in time, or whether this interface could be grown. Other faces, endings or oxygen contents can give very different values."], "substrate": {"formula": "CdS", "space_group": "P6_3mc", "lattice_lengths_A": [4.149, 4.149, 6.761], "face": "(10-10)", "cells_in_the_ending": 1, "outer_planes_before_relaxing": "CdS, CdS at 1.2 Å", "on_the_relaxed_bare_face": "each element's outermost atom lies at a depth of 0.0 Å for S and 0.8 Å for Cd", "hse06_gap_eV": 2.19, "r2scan_rvv10_gap_without_spin_orbit_coupling_eV": 1.59, "spin_orbit_coupling_included": true, "bare_ionisation_energy_eV": 6.74, "bare_electron_affinity_eV": 4.55}, "film": {"formula": "NiGe", "space_group": "Pnma", "lattice_lengths_A": [5.315, 3.426, 5.777], "face": "(011)", "cells_in_the_ending": 1, "outer_planes_before_relaxing": "Ge₂, Ni₂ at 0.8 Å, Ni₂ at 1.2 Å, Ge₂ at 2.0 Å", "on_the_relaxed_bare_face": "each element's outermost atom lies at a depth of 0.0 Å for Ge and 0.9 Å for Ni", "note": "The lattice lengths are the unstrained crystal's, and the bare levels the strained film's.", "bare_work_function_eV": 4.73}, "fit": "3 cells of NiGe(011) on 4 of CdS(10-10), with [01-1] along [0001], in 112.2 Å² and 192 atoms; the film is strained by +4.1% and +0.7% in the plane and −2.5% along its normal", "values": {"electron_barrier_eV": 0.39, "hole_barrier_eV": 1.8, "work_of_separation_J_per_m2": 0.82, "shortest_distance_across_A": 2.33, "interface_dipole_eV": -0.2}, "standard_errors": {}, "definitions": {"electron_barrier_eV": "The substrate's conduction edge less the Fermi level.", "hole_barrier_eV": "The Fermi level less the substrate's valence edge.", "work_of_separation_J_per_m2": "The energy to part the interface into two relaxed slabs, with the film still strained.", "shortest_distance_across_A": "The shortest distance between an atom of the substrate and one of the film.", "interface_dipole_eV": "How far joining raises the film's levels against the substrate's, from where a common vacuum level puts them."}, "search": ["the learned potential PET-MAD, with D3's dispersion, relaxed 32 placings, and has a work of separation of 0.89 J/m² for this one", "CdS ends, before relaxing and in one cell of its face, in CdS, CdS at 1.2 Å", "NiGe ends, before relaxing and in one cell of its face, in Ge₂, Ni₂ at 0.8 Å, Ni₂ at 1.2 Å, Ge₂ at 2.0 Å"], "other_endings": [], "bonding": "shortest distance across 2.33 Å (Ge–S, the film's atom first); contacts within 1.17 times their covalent radii and 0.7 Å of both atoms' shortest: Ge–S 2.7 per nm² at 2.33–2.42 Å, Ni–S 0.9 per nm² at 2.38 Å, Ge–Cd 3.6 per nm² at 2.60–2.98 Å, Ni–Cd 3.6 per nm² at 2.66–3.01 Å", "structure": {"cell_A": [[0.0, 6.761, 0.0], [-16.597, 0.0, 0.0], [0.0, 0.0, 44.8]], "symbols": "Cd S Cd S Cd S Cd S Cd S Cd S Cd S Cd S Cd S Cd S Cd S Cd S Cd S Cd S Cd S Cd S Cd S Cd S Cd S Cd S Cd S Cd S Cd S Cd S Cd S Cd S Cd S Cd S Cd S Cd S Cd S Cd S Cd S Cd S Cd S Cd S Cd S Cd S Cd S Cd S Cd S Cd S Cd S Cd S Cd S Cd S Cd S Cd S Ge Ge Ni Ni Ni Ni Ge Ge Ge Ge Ni Ni Ni Ni Ge Ge Ge Ge Ni Ni Ni Ni Ge Ge Ge Ge Ni Ni Ni Ni Ge Ge Ge Ge Ni Ni Ni Ni Ge Ge Ge Ge Ni Ni Ni Ni Ge Ge Ge Ge Ni Ni Ni Ni Ge Ge Ge Ge Ni Ni Ni Ni Ge Ge Ge Ge Ni Ni Ni Ni Ge Ge Ge Ge Ni Ni Ni Ni Ge Ge Ge Ge Ni Ni Ni Ni Ge Ge Ge Ge Ni Ni Ni Ni Ge Ge", "substrate_atoms": 96, "positions_from_the_learned_potential_A": [[-10.37, 6.3, 7.43], [-10.37, 4.02, 6.68], [-12.45, 3.36, 7.92], [-12.45, 0.77, 8.06], [-8.3, 6.71, 10.48], [-8.3, 4.18, 10.38], [-10.37, 3.38, 11.61], [-10.37, 0.84, 11.61], [-10.37, 0.0, 14.0], [-10.37, 4.22, 14.0], [-12.45, 3.38, 15.2], [-12.45, 0.84, 15.2], [-8.3, 0.0, 17.6], [-8.3, 4.22, 17.6], [-10.37, 3.38, 18.79], [-10.37, 0.84, 18.79], [-10.37, 0.0, 21.19], [-10.37, 4.22, 21.19], [-12.43, 3.32, 22.32], [-12.43, 0.78, 22.42], [-8.47, 6.66, 24.64], [-8.42, 4.15, 24.89], [-10.53, 3.15, 26.39], [-10.29, 0.58, 26.25], [-6.22, 6.3, 7.43], [-6.22, 4.02, 6.68], [-8.3, 3.36, 7.92], [-8.3, 0.77, 8.06], [-4.15, 6.71, 10.48], [-4.15, 4.18, 10.38], [-6.22, 3.38, 11.61], [-6.22, 0.84, 11.61], [-6.22, 0.0, 14.0], [-6.22, 4.22, 14.0], [-8.3, 3.38, 15.2], [-8.3, 0.84, 15.2], [-4.15, 0.0, 17.6], [-4.15, 4.22, 17.6], [-6.22, 3.38, 18.79], [-6.22, 0.84, 18.79], [-6.22, 0.0, 21.19], [-6.22, 4.22, 21.19], [-8.3, 3.42, 22.45], [-8.31, 0.87, 22.35], [-4.28, 0.06, 24.85], [-4.23, 4.3, 24.75], [-6.2, 3.6, 26.15], [-6.47, 0.99, 25.84], [-2.07, 6.3, 7.43], [-2.07, 4.02, 6.68], [-4.15, 3.36, 7.92], [-4.15, 0.77, 8.06], [-16.6, 6.71, 10.48], [-16.6, 4.18, 10.38], [-2.07, 3.38, 11.61], [-2.07, 0.84, 11.61], [-2.07, 0.0, 14.0], [-2.07, 4.22, 14.0], [-4.15, 3.38, 15.2], [-4.15, 0.84, 15.2], [-0.0, 0.0, 17.6], [-0.0, 4.22, 17.6], [-2.07, 3.38, 18.79], [-2.07, 0.84, 18.79], [-2.07, 0.0, 21.19], [-2.07, 4.22, 21.19], [-4.17, 3.39, 22.36], [-4.16, 0.84, 22.43], [-16.47, 0.1, 24.82], [-16.57, 4.35, 24.64], [-2.01, 3.64, 25.86], [-2.06, 1.05, 25.71], [-14.52, 6.3, 7.43], [-14.52, 4.02, 6.68], [-16.6, 3.36, 7.92], [-16.6, 0.77, 8.06], [-12.45, 6.71, 10.48], [-12.45, 4.18, 10.38], [-14.52, 3.38, 11.61], [-14.52, 0.84, 11.61], [-14.52, 0.0, 14.0], [-14.52, 4.22, 14.0], [-16.6, 3.38, 15.2], [-16.6, 0.84, 15.2], [-12.45, 0.0, 17.6], [-12.45, 4.22, 17.6], [-14.52, 3.38, 18.79], [-14.52, 0.84, 18.79], [-14.52, 0.0, 21.19], [-14.52, 4.22, 21.19], [-0.0, 3.36, 22.29], [-16.59, 0.84, 22.39], [-12.21, 6.62, 24.78], [-12.22, 4.11, 24.72], [-14.47, 3.52, 25.67], [-14.29, 0.97, 25.79], [-11.32, 5.88, 38.12], [-10.58, 2.5, 38.12], [-12.27, 3.86, 37.32], [-15.15, 0.48, 37.32], [-12.24, 1.14, 37.07], [-9.65, 4.52, 37.07], [-13.4, 5.91, 36.51], [-14.03, 2.53, 36.51], [-11.25, 4.42, 35.32], [-10.64, 1.04, 35.32], [-12.39, 2.44, 34.65], [-15.04, 5.82, 34.65], [-12.34, 6.4, 34.34], [-9.55, 3.02, 34.34], [-13.4, 4.42, 33.54], [-14.03, 1.04, 33.54], [-11.25, 2.79, 32.57], [-10.62, 6.17, 32.57], [-12.29, 0.79, 31.72], [-15.09, 4.15, 31.77], [-12.24, 4.76, 31.47], [-9.61, 1.4, 31.47], [-13.36, 2.78, 30.78], [-14.0, 6.14, 30.84], [-11.17, 1.2, 29.58], [-10.64, 4.63, 29.56], [-12.45, 6.01, 29.04], [-15.0, 2.64, 29.1], [-12.34, 3.25, 28.71], [-9.51, 6.66, 28.39], [-13.43, 1.22, 28.03], [-14.09, 4.67, 27.99], [-0.25, 5.88, 38.12], [-16.11, 2.5, 38.12], [-1.21, 3.86, 37.32], [-4.09, 0.48, 37.32], [-1.18, 1.14, 37.07], [-15.19, 4.52, 37.07], [-2.33, 5.91, 36.51], [-2.96, 2.53, 36.51], [-0.19, 4.42, 35.32], [-16.17, 1.04, 35.32], [-1.32, 2.44, 34.65], [-3.98, 5.82, 34.65], [-1.28, 6.4, 34.34], [-15.08, 3.02, 34.34], [-2.33, 4.42, 33.54], [-2.97, 1.04, 33.54], [-0.19, 2.76, 32.57], [-16.16, 6.15, 32.57], [-1.25, 0.78, 31.75], [-4.06, 4.16, 31.82], [-1.2, 4.74, 31.48], [-15.12, 1.37, 31.47], [-2.37, 2.78, 30.8], [-2.97, 6.13, 30.87], [-0.22, 1.3, 29.61], [-16.18, 4.6, 29.62], [-1.35, 6.03, 29.15], [-3.95, 2.64, 29.01], [-1.36, 3.31, 28.77], [-15.11, 6.66, 28.89], [-2.31, 1.21, 28.02], [-3.02, 4.74, 28.04], [-5.79, 5.88, 38.12], [-5.04, 2.5, 38.12], [-6.74, 3.86, 37.32], [-9.62, 0.48, 37.32], [-6.71, 1.14, 37.07], [-4.12, 4.52, 37.07], [-7.86, 5.91, 36.51], [-8.5, 2.53, 36.51], [-5.72, 4.42, 35.32], [-5.11, 1.04, 35.32], [-6.86, 2.44, 34.65], [-9.51, 5.82, 34.65], [-6.81, 6.4, 34.34], [-4.02, 3.02, 34.34], [-7.86, 4.42, 33.54], [-8.5, 1.04, 33.54], [-5.77, 2.77, 32.56], [-5.16, 6.15, 32.58], [-6.85, 0.78, 31.74], [-9.57, 4.21, 31.74], [-6.82, 4.76, 31.42], [-4.1, 1.37, 31.48], [-7.92, 2.78, 30.74], [-8.57, 6.19, 30.63], [-5.72, 1.25, 29.67], [-5.08, 4.61, 29.66], [-6.84, 5.99, 29.03], [-9.45, 2.64, 28.86], [-6.79, 3.29, 28.76], [-4.02, 6.67, 28.87], [-7.58, 1.21, 27.92], [-8.45, 4.61, 27.89]], "relaxed_positions_A": [[-10.37, 6.3, 7.43], [-10.37, 4.02, 6.68], [-12.45, 3.36, 7.92], [-12.45, 0.77, 8.06], [-8.3, 6.71, 10.48], [-8.3, 4.18, 10.38], [-10.37, 3.38, 11.61], [-10.37, 0.84, 11.61], [-10.37, 0.0, 14.0], [-10.37, 4.22, 14.0], [-12.45, 3.38, 15.2], [-12.45, 0.84, 15.2], [-8.3, 0.0, 17.6], [-8.3, 4.22, 17.6], [-10.37, 3.38, 18.79], [-10.37, 0.84, 18.79], [-10.37, 0.0, 21.19], [-10.37, 4.22, 21.19], [-12.43, 3.32, 22.32], [-12.43, 0.79, 22.4], [-8.46, 6.65, 24.64], [-8.43, 4.14, 24.9], [-10.61, 3.14, 26.48], [-10.28, 0.58, 26.25], [-6.22, 6.3, 7.43], [-6.22, 4.02, 6.68], [-8.3, 3.36, 7.92], [-8.3, 0.77, 8.06], [-4.15, 6.71, 10.48], [-4.15, 4.18, 10.38], [-6.22, 3.38, 11.61], [-6.22, 0.84, 11.61], [-6.22, 0.0, 14.0], [-6.22, 4.22, 14.0], [-8.3, 3.38, 15.2], [-8.3, 0.84, 15.2], [-4.15, 0.0, 17.6], [-4.15, 4.22, 17.6], [-6.22, 3.38, 18.79], [-6.22, 0.84, 18.79], [-6.22, 0.0, 21.19], [-6.22, 4.22, 21.19], [-8.3, 3.42, 22.47], [-8.31, 0.86, 22.33], [-4.28, 0.06, 24.86], [-4.24, 4.3, 24.74], [-6.19, 3.63, 26.2], [-6.47, 1.01, 25.81], [-2.07, 6.3, 7.43], [-2.07, 4.02, 6.68], [-4.15, 3.36, 7.92], [-4.15, 0.77, 8.06], [-16.6, 6.71, 10.48], [-16.6, 4.18, 10.38], [-2.07, 3.38, 11.61], [-2.07, 0.84, 11.61], [-2.07, 0.0, 14.0], [-2.07, 4.22, 14.0], [-4.15, 3.38, 15.2], [-4.15, 0.84, 15.2], [0.0, 0.0, 17.6], [0.0, 4.22, 17.6], [-2.07, 3.38, 18.79], [-2.07, 0.84, 18.79], [-2.07, 0.0, 21.19], [-2.07, 4.22, 21.19], [-4.17, 3.37, 22.37], [-4.16, 0.84, 22.42], [-16.45, 0.14, 24.84], [-16.6, 4.39, 24.58], [-2.0, 3.68, 25.87], [-2.06, 1.08, 25.71], [-14.52, 6.3, 7.43], [-14.52, 4.02, 6.68], [-16.6, 3.36, 7.92], [-16.6, 0.77, 8.06], [-12.45, 6.71, 10.48], [-12.45, 4.18, 10.38], [-14.52, 3.38, 11.61], [-14.52, 0.84, 11.61], [-14.52, 0.0, 14.0], [-14.52, 4.22, 14.0], [-16.6, 3.38, 15.2], [-16.6, 0.84, 15.2], [-12.45, 0.0, 17.6], [-12.45, 4.22, 17.6], [-14.52, 3.38, 18.79], [-14.52, 0.84, 18.79], [-14.52, 0.0, 21.19], [-14.52, 4.22, 21.19], [-0.0, 3.35, 22.27], [-16.59, 0.84, 22.39], [-12.2, 6.64, 24.77], [-12.2, 4.12, 24.7], [-14.49, 3.61, 25.63], [-14.27, 1.05, 25.76], [-11.32, 5.85, 38.17], [-10.58, 2.47, 38.17], [-12.28, 3.83, 37.36], [-15.16, 0.45, 37.36], [-12.24, 1.12, 37.11], [-9.66, 4.5, 37.11], [-13.4, 5.88, 36.55], [-14.03, 2.5, 36.55], [-11.26, 4.4, 35.36], [-10.65, 1.02, 35.36], [-12.39, 2.41, 34.69], [-15.05, 5.79, 34.69], [-12.35, 6.38, 34.38], [-9.56, 3.0, 34.38], [-13.4, 4.4, 33.59], [-14.04, 1.01, 33.58], [-11.24, 2.77, 32.6], [-10.61, 6.16, 32.59], [-12.29, 0.78, 31.75], [-15.1, 4.14, 31.8], [-12.24, 4.75, 31.52], [-9.59, 1.39, 31.48], [-13.37, 2.77, 30.84], [-14.0, 6.12, 30.87], [-11.18, 1.2, 29.59], [-10.64, 4.65, 29.56], [-12.46, 6.01, 29.06], [-14.99, 2.61, 29.14], [-12.35, 3.25, 28.78], [-9.49, 6.66, 28.4], [-13.44, 1.22, 28.03], [-14.07, 4.65, 27.98], [-0.26, 5.85, 38.17], [-16.11, 2.47, 38.17], [-1.22, 3.83, 37.36], [-4.09, 0.45, 37.36], [-1.18, 1.12, 37.11], [-15.19, 4.5, 37.11], [-2.34, 5.88, 36.55], [-2.97, 2.5, 36.55], [-0.19, 4.4, 35.36], [-16.18, 1.02, 35.36], [-1.33, 2.41, 34.69], [-3.98, 5.79, 34.69], [-1.28, 6.38, 34.38], [-15.09, 3.0, 34.38], [-2.34, 4.4, 33.59], [-2.97, 1.01, 33.58], [-0.2, 2.75, 32.6], [-16.18, 6.15, 32.6], [-1.27, 0.79, 31.75], [-4.06, 4.17, 31.88], [-1.21, 4.73, 31.52], [-15.13, 1.36, 31.52], [-2.39, 2.79, 30.82], [-2.98, 6.12, 30.91], [-0.22, 1.29, 29.59], [-16.16, 4.58, 29.62], [-1.33, 6.01, 29.2], [-3.96, 2.62, 29.02], [-1.37, 3.3, 28.79], [-15.1, 6.63, 28.93], [-2.33, 1.18, 28.03], [-3.01, 4.74, 28.05], [-5.79, 5.85, 38.17], [-5.05, 2.47, 38.17], [-6.75, 3.83, 37.36], [-9.63, 0.45, 37.36], [-6.71, 1.12, 37.11], [-4.13, 4.5, 37.11], [-7.87, 5.88, 36.55], [-8.5, 2.5, 36.55], [-5.73, 4.4, 35.36], [-5.12, 1.02, 35.36], [-6.86, 2.41, 34.69], [-9.51, 5.79, 34.69], [-6.81, 6.38, 34.38], [-4.03, 3.0, 34.38], [-7.87, 4.4, 33.59], [-8.51, 1.01, 33.58], [-5.77, 2.76, 32.6], [-5.17, 6.15, 32.61], [-6.86, 0.79, 31.77], [-9.57, 4.2, 31.75], [-6.81, 4.77, 31.47], [-4.1, 1.37, 31.53], [-7.89, 2.79, 30.77], [-8.54, 6.18, 30.64], [-5.72, 1.25, 29.69], [-5.06, 4.6, 29.69], [-6.83, 5.96, 29.01], [-9.45, 2.65, 28.93], [-6.77, 3.29, 28.78], [-4.01, 6.65, 28.92], [-7.57, 1.21, 27.92], [-8.45, 4.59, 27.9]], "largest_force_eV_per_A": 0.026}, "run_times": ["structure search with the learned potential PET-MAD and D3 (192 atoms): 398 s on 16 vCPUs (AMD EPYC).", "r²SCAN+rVV10 potentials and edges of a bulk crystal in our DFT code (4 atoms): 5 s on 16 vCPUs (Intel Xeon).", "HSE06 band edges of a bulk crystal in our DFT code (4 atoms): 23 s on 16 vCPUs (Intel Xeon).", "r²SCAN+rVV10 relaxation of a slab in our DFT code, 3 runs (96 to 192 atoms): 100 to 3,693 s each on 16 vCPUs (AMD EPYC, Intel Xeon).", "r²SCAN+rVV10 single point of a slab in our DFT code (192 atoms): 438 s on 60 vCPUs (Intel Xeon).", "r²SCAN+rVV10 single point of a slab in our DFT code, 2 runs (96 atoms): 116 to 125 s each on 16 vCPUs (AMD EPYC, Intel Xeon)."]}